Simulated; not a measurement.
{"material": "Cmc2₁ Ge₂ON₂(110) on Fd-3m ZnAl₂O₄(111)", "family": "junctions of semiconductors and insulators", "design": {"substrate": "ZnAl2O4", "film": "Ge2ON2", "fit": 1}, "method": "One abrupt interface between two stoichiometric slabs in vacuum, at 0 K, with the film strained to the substrate. Indices are on the axes of each space group's standard setting. Each crystal was relaxed beforehand in r²SCAN+rVV10 in VASP. The learned potential PET-MAD ranked its faces and endings, and with D3 chose the arrangement, and but for magnetic metals and some other magnets set the film's thinning and inner displacements and each slab's far face, which DFT holds as they are. r²SCAN+rVV10 in our DFT code (PAW, 480 eV, dipole correction) relaxed up to 6 Å on each side of the interface, and the same atoms of each slab alone, for up to three pairs of endings. The values are those of the pair with the highest work of separation less the cost of its two cuts, which is the potential's less what the bare slabs gain in DFT. That pair's bare substrate is then looked up in a table, made once beforehand, of the slabs that this library's calculations relaxed for the same cut of that face. The lowest in the same cell and on the same k-mesh is taken, unless one on another mesh, or in a smaller cell that tiles this one, is clearly lower. Any with more paired anions is passed over. The table's slab is run as it stands, in this cell and on this k-mesh, and here it's 0.52 J/m² lower than the search's own. So the work of separation, the substrate's bare levels and the dipole are that slab's. The bare film is the search's own, and may not be its lowest. The field that carries the joined cell's band edges to the interface is still fitted with the search's own slab. Band edges are those of the unstrained bulk crystals in HSE06, plus any spin–orbit shift, lined up by the atoms' potentials in each slab's middle, and followed to the interface along any field there. The spin–orbit shifts of ZnAl₂O₄ and Ge₂ON₂ are from r²SCAN in VASP.", "check_against_measurements": {"summary": "The valence offsets were compared with published measurements on 103 pairs, whatever face was measured, and the conduction offsets on 40, many of them derived from measured gaps. They were 0.91 and 0.93 eV off (root mean square). Half of the valence offsets were within 0.38 eV, but 19 missed by over 1 eV, and the worst by 3.9 eV. Sorted afterwards, those with a face that is said to be made neutral by a partly filled plane, or with a warning of a field, did no better than predicting no change, and those with a gap of over 6 eV were about 1.2 eV off. The work and the dipole are unchecked. About a fifth of the library was added after this comparison: most of its magnets, ordered alloys and semimetals, every crystal of over 24 atoms, and those with Pr, Nd or a noble gas.", "properties": {"valence offset": {"bar": "missed, with a mean error in a change of 0.92 eV, against a bar of 0.35 and 1.76 for predicting no change", "least_change_taken_as_resolved": "0.95 eV"}, "conduction offset": {"bar": "missed, with a mean error in a change of 0.70 eV, against a bar of 0.35 and 1.42 for predicting no change", "least_change_taken_as_resolved": "0.95 eV"}}}, "known_limit": "Our DFT code often warns that a k-mesh, which is shifted off Γ, lacks the crystal's symmetry. For 107 bulk crystals with that warning, the HSE06 gaps were within 0.1 eV of VASP's. Its effect on the slabs is untested.", "warnings": ["Nothing tests how far the two crystals would react in time, or whether this interface could be grown. Other faces, endings or oxygen contents can give very different values."], "caution": "Some of these results are doubtful; see the notes after them.", "substrate": {"formula": "ZnAl2O4", "space_group": "Fd-3m", "lattice_lengths_A": [8.061, 8.061, 8.061], "face": "(111)", "cells_in_the_ending": 2, "outer_planes_before_relaxing": "Al, Zn₂ at 0.6 Å, O₈ at 1.3 Å, Al₆ at 2.3 Å", "on_the_relaxed_bare_face": "each element's outermost atom lies at a depth of 0.0 Å for O, 1.1 Å for Zn and 1.3 Å for Al", "hse06_gap_eV": 6.04, "r2scan_rvv10_gap_without_spin_orbit_coupling_eV": 4.76, "spin_orbit_coupling_included": true, "bare_ionisation_energy_eV": 8.56, "bare_electron_affinity_eV": 2.52}, "film": {"formula": "Ge2ON2", "space_group": "Cmc2_1", "lattice_lengths_A": [9.301, 5.747, 5.109], "face": "(110)", "cells_in_the_ending": 1, "outer_planes_before_relaxing": "GeN, O at 0.4 Å, GeN at 1.4 Å, GeN at 1.9 Å", "on_the_relaxed_bare_face": "each element's outermost atom lies at a depth of 0.0 Å for N, 0.4 Å for Ge and 0.5 Å for O", "note": "The lattice lengths are the unstrained crystal's, and the bare levels the strained film's.", "hse06_gap_eV": 4.45, "r2scan_rvv10_gap_without_spin_orbit_coupling_eV": 3.38, "spin_orbit_coupling_included": true, "bare_ionisation_energy_eV": 7.92, "bare_electron_affinity_eV": 3.47}, "fit": "2 cells of Ge₂ON₂(110) on 2 of ZnAl₂O₄(111), with [1-10] along [1-10], in 56.3 Å² and 192 atoms; the film is strained by +4.3% and −3.4% in the plane and −0.8% along its normal", "values": {"valence_offset_eV": 0.41, "conduction_offset_eV": -1.18, "work_of_separation_J_per_m2": 2.05, "shortest_distance_across_A": 1.81, "interface_dipole_eV": -0.23, "alignment": "straddling (type I), with the lower conduction edge in Ge₂ON₂ and the higher valence edge in Ge₂ON₂"}, "standard_errors": {"valence_offset_eV": 0.05, "conduction_offset_eV": 0.05, "interface_dipole_eV": 0.05}, "definitions": {"valence_offset_eV": "The film's valence edge less the substrate's.", "conduction_offset_eV": "The film's conduction edge less the substrate's.", "work_of_separation_J_per_m2": "The energy to part the interface into two relaxed slabs, with the film still strained.", "shortest_distance_across_A": "The shortest distance between an atom of the substrate and one of the film.", "interface_dipole_eV": "How far joining raises the film's levels against the substrate's, from where a common vacuum level puts them.", "standard_errors": "Rough allowances for tied endings, a field in a slab, charge in r²SCAN's bands or a semimetal's gap on the k-mesh. They aren't statistical, and leave out the method's own error."}, "search": ["the learned potential PET-MAD, with D3's dispersion, relaxed 32 placings, and has a work of separation of 2.46 J/m² for this one, against its own bare slabs", "ZnAl₂O₄(111) is made neutral by a partly filled outer plane, and ends, before relaxing and in 2 cells of its face, in Al, Zn₂ at 0.6 Å, O₈ at 1.3 Å, Al₆ at 2.3 Å", "Ge₂ON₂ ends, before relaxing and in one cell of its face, in GeN, O at 0.4 Å, GeN at 1.4 Å, GeN at 1.9 Å"], "other_endings": [], "bonding": "shortest distance across 1.81 Å (Ge–O, the film's atom first); contacts within 1.17 times their covalent radii and 0.7 Å of both atoms' shortest: Ge–O 3.6 per nm² at 1.81–1.85 Å, O–Al 1.8 per nm² at 1.86 Å, N–Zn 1.8 per nm² at 1.92 Å, N–Al 1.8 per nm² at 2.03 Å", "structure": {"cell_A": [[-2.85, 4.936, 0.0], [-8.55, -4.936, 0.0], [0.0, 0.0, 50.4]], "symbols": "Al Zn Zn O O O O O O O O Al Al Al Al Al Al O O O O O O O O Zn Zn Al Al Zn Zn O O O O O O O O Al Al Al Al Al Al O O O O O O O O Zn Zn Al Al Zn Zn O O O O O O O O Al Al Al Al Al Al O O O O O O O O Zn Zn Al Al Zn Zn O O O O O O O O Al Al Al Al Al Al O O O O O O O O Zn Zn Al N Ge O N Ge Ge N O Ge N N Ge O N Ge Ge N O Ge N N Ge O N Ge Ge N O Ge N N Ge O N Ge Ge N O Ge N N Ge O N Ge Ge N O Ge N N Ge O N Ge Ge N O Ge N N Ge O N Ge Ge N O Ge N N Ge O N Ge Ge N O Ge N", "substrate_atoms": 112, "positions_from_the_learned_potential_A": [[-5.71, 3.28, 6.8], [-5.8, -3.35, 7.39], [-2.77, 1.69, 7.45], [-7.23, -2.38, 7.84], [-7.0, 2.54, 7.67], [-8.53, -0.13, 7.85], [-4.43, 2.52, 7.66], [-9.84, -2.39, 7.87], [-2.88, -0.16, 7.65], [-2.88, 4.92, 7.93], [-5.67, 0.01, 7.94], [-4.36, -0.8, 8.91], [-4.18, 4.17, 8.93], [-5.72, 1.56, 8.92], [-9.94, -0.8, 8.77], [-7.15, -0.84, 8.75], [-8.52, -3.27, 8.77], [-5.7, 3.29, 9.74], [-8.54, -1.64, 9.84], [-6.96, 0.76, 10.02], [-7.3, -4.22, 10.0], [-5.67, -1.47, 10.02], [-1.29, 0.72, 10.02], [-4.4, 0.75, 9.99], [-2.88, 3.46, 10.02], [-5.74, -3.32, 10.62], [-2.81, 1.67, 10.66], [-8.53, -4.92, 11.2], [-5.72, -0.01, 11.22], [-2.85, -1.64, 11.75], [-8.55, -1.65, 11.74], [-4.44, -0.73, 12.45], [-1.26, -0.73, 12.45], [-5.7, 1.46, 12.45], [-10.14, -0.73, 12.45], [-6.96, -0.73, 12.45], [-8.55, -3.48, 12.45], [-5.7, -3.29, 12.58], [-2.85, 1.65, 12.58], [-1.42, 0.82, 13.55], [-7.12, -4.11, 13.55], [-2.85, 3.29, 13.55], [-7.12, 0.82, 13.55], [-4.28, 0.82, 13.55], [-5.7, -1.65, 13.55], [-0.0, 0.0, 14.51], [-5.7, -0.0, 14.51], [-4.11, 2.37, 14.64], [-4.44, -2.56, 14.64], [-2.85, 0.19, 14.64], [-6.96, -2.56, 14.64], [-1.59, 2.37, 14.64], [-8.55, 0.19, 14.64], [-2.85, -1.65, 15.29], [-8.55, -1.65, 15.29], [-5.7, -3.29, 15.87], [-2.85, 1.65, 15.87], [-0.0, 0.0, 16.45], [-5.7, -0.0, 16.45], [-1.59, 0.92, 17.1], [-6.96, -4.02, 17.1], [-2.85, 3.1, 17.1], [-7.29, 0.92, 17.1], [-4.11, 0.92, 17.1], [-5.7, -1.83, 17.1], [-2.85, -1.65, 17.23], [-8.55, -1.65, 17.23], [-7.12, -2.47, 18.2], [-4.28, -2.47, 18.2], [-8.55, -0.0, 18.2], [-4.28, 2.47, 18.2], [-1.42, 2.47, 18.2], [-2.85, 0.0, 18.2], [-5.7, -3.29, 19.16], [-2.85, 1.65, 19.16], [-9.81, -0.92, 19.3], [-1.59, -0.92, 19.3], [-8.55, -3.1, 19.3], [-4.11, -0.92, 19.3], [-7.29, -0.92, 19.3], [-5.7, 1.83, 19.3], [-8.54, -4.93, 19.97], [-5.71, -0.0, 19.9], [-5.69, 3.3, 20.52], [-8.57, -1.66, 20.53], [-8.59, 1.62, 21.08], [-2.84, 1.65, 21.13], [-7.28, -2.39, 21.75], [-6.98, 2.55, 21.76], [-8.56, -0.17, 21.76], [-4.47, 2.56, 21.77], [-9.81, -2.38, 21.71], [-2.86, -0.21, 21.77], [-8.5, -4.9, 21.9], [-5.7, -0.0, 21.84], [-4.3, -0.82, 22.77], [-1.35, -0.77, 22.88], [-5.7, 1.61, 22.77], [-10.0, -0.89, 22.93], [-7.21, -0.87, 22.83], [-8.61, -3.28, 22.93], [-5.85, 3.2, 23.95], [-8.55, -1.65, 23.8], [-6.94, 0.7, 23.9], [-10.16, 0.71, 24.06], [-5.72, -1.42, 23.89], [-1.36, 0.76, 23.83], [-4.4, 0.72, 23.94], [-2.89, 3.38, 23.79], [-5.61, -3.24, 24.37], [-2.78, 1.71, 24.48], [-5.68, 0.02, 25.02], [-4.46, -0.82, 43.6], [-6.05, -1.3, 43.15], [-7.45, -0.27, 43.14], [-6.19, -2.87, 42.31], [-3.56, -1.12, 42.07], [-7.61, 1.01, 41.89], [-6.15, 2.03, 41.6], [-4.44, -0.31, 40.72], [-4.95, 1.34, 40.38], [-7.87, 0.08, 40.35], [-5.72, 1.3, 38.73], [-7.44, 0.73, 38.7], [-5.76, -2.95, 38.31], [-7.45, -0.66, 37.5], [-4.8, 1.09, 37.17], [-6.02, -1.73, 37.07], [-4.58, -0.68, 36.75], [-5.72, 1.93, 35.92], [-3.38, -1.36, 35.54], [-6.31, -2.63, 35.51], [-4.15, -1.43, 33.88], [-5.86, -2.0, 33.85], [-7.03, -0.74, 33.46], [-5.87, -3.38, 32.65], [-3.22, -1.64, 32.32], [-7.29, 0.48, 32.22], [-5.86, 1.53, 31.9], [-4.14, -0.8, 31.07], [-4.65, 0.85, 30.69], [-7.61, -0.39, 30.63], [-5.44, 0.72, 29.04], [-7.22, 0.33, 29.0], [-8.03, 1.91, 28.86], [-7.25, -1.03, 27.7], [-4.56, 0.69, 27.5], [-5.82, -2.2, 27.42], [-4.65, -0.94, 26.5], [-5.73, 1.42, 26.24], [-3.0, -1.68, 25.77], [-8.81, 1.47, 26.23], [-8.73, -3.28, 43.6], [-1.77, 1.17, 43.15], [-3.17, 2.2, 43.14], [-1.92, -0.4, 42.31], [-7.84, -3.59, 42.07], [-3.33, 3.48, 41.89], [-10.43, -0.43, 41.6], [-8.71, -2.78, 40.72], [-9.22, -1.13, 40.38], [-3.6, 2.55, 40.35], [-10.0, -1.17, 38.73], [-3.16, 3.19, 38.7], [-1.48, -0.48, 38.31], [-3.17, 1.81, 37.5], [-9.07, -1.38, 37.17], [-1.74, 0.74, 37.07], [-8.86, -3.15, 36.75], [-9.99, -0.54, 35.92], [-7.65, -3.83, 35.54], [-2.03, -0.16, 35.51], [-8.43, -3.9, 33.88], [-1.59, 0.47, 33.85], [-2.76, 1.72, 33.46], [-1.6, -0.92, 32.65], [-7.5, -4.1, 32.32], [-3.02, 2.95, 32.22], [-10.13, -0.94, 31.9], [-8.42, -3.27, 31.07], [-8.93, -1.62, 30.69], [-3.3, 2.03, 30.66], [-9.7, -1.69, 29.04], [-2.91, 2.81, 29.06], [-3.94, 4.24, 29.04], [-2.95, 1.41, 27.78], [-8.88, -1.83, 27.42], [-1.48, 0.24, 27.57], [-8.71, -3.59, 26.98], [-10.06, -1.14, 26.32], [-10.32, 0.55, 25.91], [-4.42, 3.96, 26.31]], "relaxed_positions_A": [[-5.71, 3.28, 6.8], [-5.8, -3.35, 7.39], [-2.77, 1.69, 7.45], [-7.23, -2.38, 7.84], [-7.0, 2.54, 7.67], [-8.53, -0.13, 7.85], [-4.43, 2.52, 7.66], [-9.84, -2.39, 7.87], [-2.88, -0.16, 7.65], [-2.88, 4.92, 7.93], [-5.67, 0.01, 7.94], [-4.36, -0.8, 8.91], [-4.18, 4.17, 8.93], [-5.72, 1.56, 8.92], [-9.94, -0.8, 8.77], [-7.15, -0.84, 8.75], [-8.52, -3.27, 8.77], [-5.7, 3.29, 9.74], [-8.54, -1.64, 9.84], [-6.96, 0.76, 10.02], [-7.3, -4.22, 10.0], [-5.67, -1.47, 10.02], [-1.29, 0.72, 10.02], [-4.4, 0.75, 9.99], [-2.88, 3.46, 10.02], [-5.74, -3.32, 10.62], [-2.81, 1.67, 10.66], [-8.53, -4.92, 11.2], [-5.72, -0.01, 11.22], [-2.85, -1.64, 11.75], [-8.55, -1.65, 11.74], [-4.44, -0.73, 12.45], [-1.26, -0.73, 12.45], [-5.7, 1.46, 12.45], [-10.14, -0.73, 12.45], [-6.96, -0.73, 12.45], [-8.55, -3.48, 12.45], [-5.7, -3.29, 12.58], [-2.85, 1.65, 12.58], [-1.42, 0.82, 13.55], [-7.12, -4.11, 13.55], [-2.85, 3.29, 13.55], [-7.12, 0.82, 13.55], [-4.28, 0.82, 13.55], [-5.7, -1.65, 13.55], [0.0, 0.0, 14.51], [-5.7, 0.0, 14.51], [-4.11, 2.37, 14.64], [-4.44, -2.56, 14.64], [-2.85, 0.19, 14.64], [-6.96, -2.56, 14.64], [-1.59, 2.37, 14.64], [-8.55, 0.19, 14.64], [-2.85, -1.65, 15.29], [-8.55, -1.65, 15.29], [-5.7, -3.29, 15.87], [-2.85, 1.65, 15.87], [0.0, 0.0, 16.45], [-5.7, 0.0, 16.45], [-1.59, 0.92, 17.1], [-6.96, -4.02, 17.1], [-2.85, 3.1, 17.1], [-7.29, 0.92, 17.1], [-4.11, 0.92, 17.1], [-5.7, -1.83, 17.1], [-2.85, -1.65, 17.23], [-8.55, -1.65, 17.23], [-7.12, -2.47, 18.2], [-4.28, -2.47, 18.2], [-8.55, 0.0, 18.2], [-4.28, 2.47, 18.2], [-1.42, 2.47, 18.2], [-2.85, 0.0, 18.2], [-5.7, -3.29, 19.16], [-2.85, 1.65, 19.16], [-9.81, -0.92, 19.3], [-1.59, -0.92, 19.3], [-8.55, -3.1, 19.3], [-4.11, -0.92, 19.3], [-7.29, -0.92, 19.3], [-5.7, 1.83, 19.3], [-8.54, -4.93, 19.97], [-5.71, -0.0, 19.9], [-5.69, 3.29, 20.51], [-8.57, -1.66, 20.53], [-8.59, 1.62, 21.08], [-2.85, 1.65, 21.13], [-7.28, -2.39, 21.76], [-6.98, 2.55, 21.77], [-8.56, -0.18, 21.76], [-4.47, 2.57, 21.78], [-9.82, -2.38, 21.71], [-2.86, -0.22, 21.78], [-8.5, -4.89, 21.9], [-5.7, -0.0, 21.85], [-4.3, -0.82, 22.77], [-1.35, -0.76, 22.88], [-5.7, 1.61, 22.78], [-10.0, -0.89, 22.93], [-7.2, -0.87, 22.83], [-8.61, -3.28, 22.93], [-5.85, 3.2, 23.97], [-8.55, -1.65, 23.82], [-6.93, 0.69, 23.9], [-10.15, 0.72, 24.06], [-5.72, -1.43, 23.89], [-1.36, 0.75, 23.85], [-4.4, 0.72, 23.95], [-2.89, 3.39, 23.8], [-5.6, -3.24, 24.37], [-2.77, 1.72, 24.49], [-5.68, 0.01, 25.02], [-4.47, -0.8, 43.59], [-6.06, -1.29, 43.14], [-7.46, -0.26, 43.13], [-6.2, -2.86, 42.3], [-3.57, -1.11, 42.06], [-7.62, 1.03, 41.88], [-6.16, 2.05, 41.59], [-4.45, -0.3, 40.71], [-4.96, 1.35, 40.37], [-7.88, 0.09, 40.35], [-5.74, 1.31, 38.72], [-7.45, 0.74, 38.69], [-5.77, -2.94, 38.3], [-7.46, -0.64, 37.49], [-4.81, 1.1, 37.16], [-6.03, -1.71, 37.06], [-4.59, -0.67, 36.74], [-5.73, 1.94, 35.91], [-3.39, -1.35, 35.53], [-6.32, -2.61, 35.5], [-4.16, -1.42, 33.88], [-5.87, -1.99, 33.84], [-7.04, -0.73, 33.45], [-5.88, -3.37, 32.64], [-3.23, -1.62, 32.31], [-7.3, 0.5, 32.21], [-5.87, 1.54, 31.89], [-4.15, -0.79, 31.06], [-4.66, 0.86, 30.68], [-7.62, -0.37, 30.62], [-5.45, 0.72, 29.03], [-7.23, 0.34, 28.99], [-8.03, 1.94, 28.87], [-7.25, -1.02, 27.69], [-4.56, 0.7, 27.49], [-5.82, -2.2, 27.42], [-4.65, -0.93, 26.5], [-5.73, 1.42, 26.24], [-3.01, -1.69, 25.78], [-8.81, 1.45, 26.24], [-8.74, -3.27, 43.59], [-1.78, 1.18, 43.14], [-3.18, 2.21, 43.13], [-1.93, -0.39, 42.3], [-7.85, -3.58, 42.06], [-3.34, 3.49, 41.88], [-10.44, -0.42, 41.59], [-8.72, -2.77, 40.71], [-9.23, -1.12, 40.37], [-3.61, 2.56, 40.35], [-10.01, -1.16, 38.72], [-3.17, 3.21, 38.69], [-1.49, -0.47, 38.3], [-3.18, 1.82, 37.49], [-9.08, -1.36, 37.16], [-1.75, 0.76, 37.06], [-8.87, -3.13, 36.74], [-10.0, -0.53, 35.91], [-7.66, -3.82, 35.53], [-2.04, -0.15, 35.5], [-8.44, -3.89, 33.88], [-1.6, 0.48, 33.84], [-2.77, 1.74, 33.45], [-1.61, -0.9, 32.64], [-7.51, -4.09, 32.31], [-3.03, 2.96, 32.21], [-10.14, -0.93, 31.89], [-8.43, -3.26, 31.06], [-8.94, -1.61, 30.68], [-3.31, 2.05, 30.65], [-9.71, -1.68, 29.03], [-2.92, 2.82, 29.04], [-3.92, 4.28, 29.06], [-2.95, 1.41, 27.78], [-8.88, -1.83, 27.41], [-1.48, 0.24, 27.57], [-8.72, -3.59, 26.97], [-10.08, -1.14, 26.32], [-10.32, 0.56, 25.9], [-4.41, 3.9, 26.38]], "largest_force_eV_per_A": 0.019}, "notes_on_the_results": {"warnings": ["The slab of ZnAl₂O₄ carries a field, by which its levels are put 0.34 eV lower at the interface than in its middle. The values are less sure for that.", "Alone, the slab of ZnAl₂O₄ has states deep in its gap, as a face that isn't fully reconstructed does. Its bare levels, the dipole and the work may therefore be far from a real surface's, and so may the line-up where the crystals hardly bond.", "Alone, the slab of ZnAl₂O₄ has rearranged, moving an atom of O by 3.0 Å. Its bare levels are that slab's, and the work is measured against it.", "The method joins the film to the table's slab again only where under 0.5 J/m² of work is left, so this joined cell is the search's own, and may not be the lowest. A lower one would have a higher work, and could have another line-up and dipole.", "The comparison with measurements had each search's own bare slabs and joined cell, so it doesn't test a work that is found this way."]}, "run_times": ["structure search with the learned potential PET-MAD and D3 (192 atoms): 671 s on 16 vCPUs (AMD EPYC).", "r²SCAN+rVV10 potentials and edges of a bulk crystal in our DFT code, 2 runs (10 to 14 atoms): 5 to 7 s each on 16 vCPUs (AMD EPYC).", "HSE06 band edges of a bulk crystal in our DFT code, 2 runs (10 to 14 atoms): 9 to 33 s each on 16 vCPUs (AMD EPYC).", "r²SCAN+rVV10 relaxation of a slab in our DFT code, 3 runs (80 to 192 atoms): 46 to 747 s each on 16 vCPUs (AMD EPYC, Intel Xeon).", "r²SCAN+rVV10 single point of a slab in our DFT code, 3 runs (80 to 192 atoms): 23 to 120 s each on 16 vCPUs (AMD EPYC, Intel Xeon).", "r²SCAN+rVV10 single point of the table's slab in our DFT code (112 atoms): 68 s on 16 vCPUs (Intel Xeon).", "HSE06 band edges of ZnAl₂O₄, at listed points and over the zone, in our DFT code (14 atoms): 14 s on 16 vCPUs (Intel Xeon).", "HSE06 band edges of Ge₂ON₂, at listed points and over the zone, in our DFT code (10 atoms): 13 s on 16 vCPUs (AMD EPYC)."]}